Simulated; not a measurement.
{"what": "One Ar atom of 15 eV hits bare Si(100), with buckled dimers (p(2×2)), after adding 10.2 Cl per nm², along the normal, as an ion from a plasma would", "aimed_at": "a point 0.1 Å from the middle of the widest gap between the top atoms", "series": "Other records change one of the energy, the projectile, the angle, the aim and the surface.", "method": "Born–Oppenheimer dynamics on r²SCAN forces from plane-wave PAW DFT in VASP, at a cutoff of 400 eV, with the PAW files Si_GW, H_GW, Cl_h and Ar_GW, the Γ point, Gaussian smearing of 0.08 eV and no dipole correction. Our script moved the atoms by velocity Verlet, with a varying time step. The slab was relaxed in r²SCAN, to forces of 0.03 eV/Å, and starts at rest, with no thermal or zero-point motion. The Ar arrives as a neutral atom with 15 eV far from the surface, and stands for an ion that has been neutralised on its way in. The atoms at the slab's back are on weak springs, with friction and a mass of at least 16 daltons, so that they take up the shock as a deep solid would. Atoms over 6.1 Å to the side of the first contact have a weaker friction, which takes up what would have spread sideways, unless the projectile has touched them or they're off their sites. Spin-polarised states are tried as atoms come loose. They're also tried every 70 steps while a bond is broken. If a trial's state is lower, and the atom or group that gains the moment is loose, that gets the difference back as motion, having been pulled back by too high a state. Otherwise the difference is lost. Whatever comes clear of the slab is taken out of the cell, and its energy is corrected for the rest of its way by calculating it and the slab apart. The run ends 60 fs after the last atom had 1 eV or was on its way out, or at a limit of time or steps. It goes on for up to 510 fs after the hardest collision while a halogen, or a projectile heavier than He, is driven in and most of the energy is potential, since it may then rebound. If a bond has changed, an atom other than H is over 2 Å from its place, or the slab has gained or lost an atom, it's then relaxed with its back held, which is a sudden quench.", "surface": "The slab was cut from the bulk crystal, with 7 atomic layers and an H-capped back. The lowest 2 layers and their H are held. The p(2×2) buckling stands in for the real face's closely related c(4×2). The modified layer is the lowest of 11,095 structures that a search on learned potentials tried, of which r²SCAN+rVV10 in our DFT code relaxed and ranked the best. It needn't be the form that a plasma leaves. For this impact it was repeated sideways, to 2 times the area and thickened by 2.7 Å of its crystal. The cell is Si₁₄₄Cl₂₄H₃₂, over 236 Å², and 15.7 Å thick. Here only 64 atoms count as its back, and the rest are free. Before the impact, as judged by distance, 24 of the cell's 24 Cl atoms are already bonded to the host (as 14 SiCl, 2 SiCl₂ and 2 SiCl₃).", "known_errors": "This is one trajectory, and no yield or mean. The first collision changes smoothly with the aim and the energy, but what leaves and what damage stays can change wholly with a shift of a few tenths of an Å, as a real surface's vibrations would bring. The surface is undamaged, where one under a plasma is soon disordered. The electrons stay in their ground state, so an ion's neutralisation energy and any heating of the electrons are left out. Along the part of its path that lies no more than 1 Å outside the slab, Lindhard and Scharff's formula puts the projectile's loss to them at 0.6 eV (4% of its energy), which is only a rough guide for so slow an atom. The usual cells' sizes and frictions were tested with the learned potential NEP89 and a ZBL repulsion, on 780 impacts of Ar at 25 to 75 eV on 13 surfaces, against cells of about 800 to 1,500 atoms, which for the amorphous ones were wider but no deeper. The projectile's fate was the same in 97%, and the energy that it kept differed by a mean 0.4% of the impact's. Where either cell lost an atom off its top, both lost as many in about 70%. The counts of broken bonds differed by 28% of their mean. This sort of impact hasn't been checked against measurements.", "depths": "Depths count down from the host's top, which is the highest atom of its own elements in the slab at rest, outside any loose molecule, and are negative above that. Bonds are judged by distance.", "first_atoms_near_the_line_of_flight_in_r²SCAN": [{"atom": "Cl", "depth_Å": 1.09, "off_the_line_by_Å": 0.29, "bonded_to": "1 Si", "its_shortest_bond_Å": 2.06, "Bader_charge_e": -0.73}, {"atom": "Si", "depth_Å": 2.99, "off_the_line_by_Å": 0.6, "bonded_to": "3 Si and 1 Cl", "its_shortest_bond_Å": 2.06, "Bader_charge_e": 0.73}, {"atom": "Si", "depth_Å": 4.34, "off_the_line_by_Å": 1.39, "bonded_to": "3 Si and 1 Cl", "its_shortest_bond_Å": 2.06, "Bader_charge_e": 0.54}, {"atom": "Si", "depth_Å": 6.97, "off_the_line_by_Å": 1.58, "bonded_to": "4 Si", "its_shortest_bond_Å": 2.34}], "outcome_in_r²SCAN": "The Ar is reflected, and keeps 0.48 eV (3.2% of its energy). Nothing else leaves within 495 fs. Once relaxed, atoms of the slab that have moved by over 1 Å: 1 Cl (it began 1.1 Å beneath the host's top). The furthest move is 4.21 Å. Bonds between its remaining atoms that are broken: 1 Si–Cl and 1 Si–Si. New ones: 2 Si–Cl (2.21 to 2.24 Å).", "the_trajectory_in_r²SCAN": {"fs": 495, "steps": 180, "the_projectile's_greatest_depth_Å": -0.23, "its_closest_approaches_Å": {"Cl": 1.79}, "falls_to_a_lower_electronic_state": ["0.05 eV at 168 fs"], "what_came_clear": [{"what": "Ar", "through": "the top", "clear_after_fs": 417, "kinetic_energy_far_away_eV": 0.48, "degrees_from_the_normal": 39, "turned_by_degrees": 141, "cost_of_the_rest_of_its_way_when_taken_out_eV": 0.01}], "greatest_kinetic_energy_of_one_of_the_slab's_atoms_eV": {"Si": {"in_the_trajectory": 4.44, "from_a_head-on_collision_of_two_free_atoms": 14.54}, "Cl": {"in_the_trajectory": 7.13, "from_a_head-on_collision_of_two_free_atoms": 14.95}}, "where_the_energy_is_at_the_end_eV": {"the_motion_of_all_that_left": 0.48, "the_motion_of_all_that_stayed": 3.23, "potential_energy": 6.65, "taken_up_by_friction": 4.6, "lost_in_changes_of_electronic_state": 0.05, "lost_by_the_total's_error": -0.02}, "some_steps": {"columns": ["fs", "the projectile's depth, Å", "its kinetic energy, eV", "its nearest atom, Å", "the slab's kinetic energy, eV", "the potential energy, eV"], "rows": [[1.3, -2.57, 15.01, "Cl 3.68", 0.0, -0.01], [8.9, -1.92, 14.93, "Cl 3.03", 0.0, 0.07], [16.7, -1.27, 13.91, "Cl 2.40", 0.02, 1.06], [25.2, -0.64, 7.82, "Cl 1.86", 1.02, 6.14], [29.7, -0.41, 3.25, "Cl 1.79", 3.57, 8.17], [53.5, -0.28, 0.62, "Cl 3.14", 11.44, 2.9], [89.6, -0.49, 0.54, "Cl 3.06", 5.73, 8.71], [128.6, -0.82, 0.49, "Cl 3.11", 4.27, 10.18], [206.6, -1.67, 0.51, "Cl 3.91", 5.41, 8.35], [284.6, -2.54, 0.5, "Cl 3.38", 4.73, 8.07], [323.6, -2.99, 0.49, "Cl 3.37", 4.51, 7.78], [407.6, -3.99, 0.48, "Cl 4.01", 4.64, 6.47], [449.6, null, null, null, 3.87, 6.63], [491.6, null, null, null, 3.3, 6.63]]}}, "the_hardest_collision": {"about": "The step with the greatest force on the projectile, before anything had left. Its potential energy counts from the slab at rest and the projectile far away, and is a single point in each method on r²SCAN's structures. ", "fs": 29.7, "depth_Å": -0.41, "nearest_atom": "Cl", "distance_Å": 1.79, "r²SCAN_force_eV_per_Å": 22.0, "the_projectile's_kinetic_energy_eV": 3.25, "potential_energy_eV": {"r²SCAN": 8.17, "r²SCAN+rVV10": 8.06, "PBEsol": 7.6, "RPBE": 8.32}, "the_methods'_spread": "0.72 eV, which is 5% of the impact's energy"}, "afterwards": {"about": "The slab was relaxed in r²SCAN to forces of 0.05 eV/Å, which can leave a few tenths of an eV of strain. The lasting energy is that of this slab, and of each atom or group that was taken out, relaxed and at rest, over the untouched slab's and the free projectile's. The other methods' are single points on r²SCAN's structures. One k-point couples the damage to its periodic images, so each method's value includes +0.20 eV, by which a shifted 2×2 mesh changes r²SCAN's on the same structures.", "lasting_energy_eV (negative is downhill)": {"r²SCAN": 2.65, "r²SCAN+rVV10": 2.6, "PBEsol": 2.22, "RPBE": 2.7}, "methods_on_its_sign": "they agree", "starting_places_with_no_like_atom_within_1_Å": "1 Cl", "the_furthest_moves_of_over_1_Å": ["Cl from 0.22 -0.19 -1.09 to 3.24 -1.03 -3.90"]}, "starting_structure": {"about": "36 atoms at and beneath the first contact, relaxed in r²SCAN. All places are in Cartesian Å, with x and y from the aim, and z from the host's top. The line of flight crosses x = y = 0 at z = 0.00.", "cell": [[10.872, 10.872, 0.0], [-10.872, 10.872, 0.0], [0.0, 0.0, 29.7]], "r²SCAN_gap_on_these_k-points_eV": 1.4, "atoms": ["Cl 3.01 -5.41 1.03", "Cl 3.01 5.46 1.03", "Cl -5.36 3.33 0.64", "Cl 5.51 3.33 0.64", "Cl 1.83 2.76 -0.66", "Cl -2.26 2.71 -1.07", "Cl 2.83 -2.52 -1.08", "Cl 0.22 -0.19 -1.09", "Cl -4.03 -0.98 -1.21", "Cl -0.10 -5.01 -1.24", "Cl -0.10 5.86 -1.24", "Cl 4.55 1.17 -1.95", "Cl -6.32 1.17 -1.95", "Si 4.13 5.09 -2.31", "Cl -3.67 -4.63 -2.42", "Si 2.27 3.55 -2.52", "Si -5.00 -0.16 -2.82", "Si 5.87 -0.16 -2.82", "Si 3.42 -3.45 -2.83", "Si 0.05 0.60 -2.99", "Si -1.79 2.15 -3.00", "Cl -1.68 -2.45 -3.03", "Si 0.57 5.09 -3.03", "Si 0.57 -5.78 -3.03", "Si 1.89 1.63 -4.05", "Si 4.54 -1.66 -4.06", "Si -3.58 1.18 -4.17", "Si 1.75 -4.18 -4.27", "Si -0.98 3.94 -4.30", "Si -0.72 -1.19 -4.34", "Si 3.21 -0.02 -5.31", "Si 0.53 -2.70 -5.61", "Si 0.50 2.70 -5.64", "Si -2.26 -0.06 -5.67", "Si 1.92 -1.32 -6.88", "Si -0.86 1.32 -6.97"]}, "run_times": ["r²SCAN relaxation in VASP (200 atoms): 1,520 s on 32 vCPUs (AMD EPYC).", "single points of a free atom or molecule in VASP, in several spin states (r²SCAN) (1 atoms): 32 s on 16 vCPUs (AMD EPYC).", "a leg of a r²SCAN trajectory in VASP, 5 runs (201 atoms): 3,408 to 7,637 s each on 32 vCPUs (AMD EPYC, Intel Xeon).", "single points in VASP (r²SCAN, r²SCAN+rVV10, PBEsol, RPBE), 3 runs (200 to 201 atoms): 473 to 760 s each on 32 vCPUs (AMD EPYC, Intel Xeon).", "single points of a free atom or molecule in VASP, in several spin states (r²SCAN, r²SCAN+rVV10, PBEsol, RPBE) (1 atoms): 54 s on 16 vCPUs (AMD EPYC).", "r²SCAN relaxation in VASP, after an impact (200 atoms): 1,676 s on 32 vCPUs (Intel Xeon).", "single point in VASP (r²SCAN), 2 runs (200 atoms): 723 to 741 s each on 32 vCPUs (AMD EPYC, Intel Xeon).", "r²SCAN single point in VASP, with Bader's charges by critic2 (200 atoms): 354 s on 32 vCPUs (Intel Xeon)."]}